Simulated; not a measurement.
{"material": "Pm-3m ScAl₃(100) on P4₂/mnm FeGa₃(001)", "family": "metals on semiconductors and insulators", "design": {"substrate": "FeGa3", "film": "ScAl3", "fit": 1}, "method": "One abrupt interface between two stoichiometric slabs in vacuum, at 0 K, with the film strained to the substrate. Indices are on the axes of each space group's standard setting. Each crystal was relaxed beforehand in r²SCAN+rVV10 in VASP. The learned potential PET-MAD ranked its faces and endings, and with D3 chose the arrangement, and but for magnetic metals and some other magnets set the film's thinning and inner displacements and each slab's far face, which DFT holds as they are. r²SCAN+rVV10 in our DFT code (PAW, 480 eV, dipole correction) relaxed up to 6 Å on each side of the interface, and the same atoms of each slab alone, for up to three pairs of endings. The values are those of the pair with the highest work of separation less the cost of its two cuts, which is the potential's less what the bare slabs gain in DFT. Band edges are those of the unstrained bulk crystals in HSE06, plus any spin–orbit shift from r²SCAN in VASP, lined up by the atoms' potentials in each slab's middle, and followed to the interface along any field there.", "check_against_measurements": {"summary": "The barriers were compared with published measurements on 249 pairs, whatever face was measured and with a pair's two barriers related by its measured gap, and were 0.45 eV off for electrons and 0.53 for holes (root mean square), with the largest misses on wide gaps. Their differences between two substrates under one metal beat predicting none, though for electrons only narrowly without the gaps of over 5 eV, but those between two metals on one substrate didn't: they were 0.44 eV off against 0.38, though 70% of those measured at 0.2 eV or more had the right sign. The works were compared with those of 62 pairs, mostly from liquid drops on ceramics or glass and then raised by 28% (the median by which the solid metals' calculated surface energies exceed their liquids' measured surface tensions), and were 0.76 J/m² too high on average, most of all on nitrides, SiC and diamond, and their differences were worse than predicting none (1.04 against 0.54 J/m²). The dipole is unchecked. Where two metals' barriers were calculated to differ by 0.65 eV or more, the measured difference was typically a third of that, so a ranking of metals is the calculation's, and may not hold in real contacts. The 25 electron barriers that were calculated at 0.6 eV or less, with 1.5 eV or more for holes, were 0.5 eV too low on average. About a fifth of the library was added after this comparison: most of its magnets, ordered alloys and semimetals, every crystal of over 24 atoms, and those with Pr, Nd or a noble gas. Eleven electron barriers with those metals, seven of them Cr's, were then 0.77 eV off, or 0.43 without Cr on BN, which was 2.2 eV too low. Three more were stopped unfinished.", "properties": {"electron barrier": {"bar": "missed, with an error in a change of substrate of 0.63 eV, against a bar of 0.40 and 1.31 for predicting no change", "least_change_taken_as_resolved": "0.65 eV"}, "hole barrier": {"bar": "missed, with an error in a change of substrate of 0.80 eV, against a bar of 0.40 and 1.71 for predicting no change", "least_change_taken_as_resolved": "0.8 eV"}}, "failed": {"a barrier's change between two metals on one substrate": "an error of 0.44 eV, against a bar of 0.40 and 0.38 for predicting no change", "work of separation": "an error in a change of 1.04 J/m², against a bar of 0.45 and 0.54 for predicting no change"}}, "known_limit": "Against measurements of liquid metals on crystals with a gap, this method's works of separation did worse than predicting no change. They are those of ideal, clean faces, and can be many times the measured ones, above all on diamond, SiC and nitrides.", "warnings": ["Nothing tests how far the two crystals would react in time, or whether this interface could be grown. Other faces, endings or oxygen contents can give very different values."], "caution": "Some of these results are doubtful; see the notes after them.", "substrate": {"formula": "FeGa3", "space_group": "P4_2/mnm", "lattice_lengths_A": [6.168, 6.168, 6.461], "face": "(001)", "cells_in_the_ending": 1, "outer_planes_before_relaxing": "Ga₂, Fe₂Ga₂ at 1.7 Å (the cut goes through a plane of Ga₄, and leaves it partly filled, with Ga₂)", "on_the_relaxed_bare_face": "each element's outermost atom lies at a depth of 0.0 Å for Ga and 1.3 Å for Fe", "hse06_gap_eV": 0.92, "r2scan_rvv10_gap_without_spin_orbit_coupling_eV": 0.58, "spin_orbit_coupling_included": true, "bare_ionisation_energy_eV": 4.7, "bare_electron_affinity_eV": 3.78}, "film": {"formula": "ScAl3", "space_group": "Pm-3m", "lattice_lengths_A": [4.079, 4.079, 4.079], "face": "(100)", "cells_in_the_ending": 1, "outer_planes_before_relaxing": "ScAl, Al₂ at 2.0 Å", "on_the_relaxed_bare_face": "each element's outermost atom lies at a depth of 0.0 Å for Sc and 0.1 Å for Al", "note": "The lattice lengths are the unstrained crystal's, and the bare levels the strained film's.", "bare_work_function_eV": 3.6}, "fit": "5 cells of ScAl₃(100) on 2 of FeGa₃(001), with [02-1] along [110], in 76.1 Å² and 172 atoms; the film is strained by −4.4% and −4.4% in the plane and +2.7% along its normal", "values": {"electron_barrier_eV": 0.57, "hole_barrier_eV": 0.35, "work_of_separation_J_per_m2": 2.13, "shortest_distance_across_A": 2.59, "interface_dipole_eV": -0.75}, "standard_errors": {}, "definitions": {"electron_barrier_eV": "The substrate's conduction edge less the Fermi level.", "hole_barrier_eV": "The Fermi level less the substrate's valence edge.", "work_of_separation_J_per_m2": "The energy to part the interface into two relaxed slabs, with the film still strained.", "shortest_distance_across_A": "The shortest distance between an atom of the substrate and one of the film.", "interface_dipole_eV": "How far joining raises the film's levels against the substrate's, from where a common vacuum level puts them."}, "search": ["the learned potential PET-MAD, with D3's dispersion, relaxed 48 placings of 4 pairs of endings, and has a work of separation of 2.21 J/m² for this one", "FeGa₃ ends, before relaxing and in one cell of its face, in Ga₂, Fe₂Ga₂ at 1.7 Å (the cut goes through a plane of Ga₄, and leaves it partly filled, with Ga₂)", "ScAl₃ ends, before relaxing and in one cell of its face, in ScAl, Al₂ at 2.0 Å"], "other_endings": ["in the same DFT with ScAl₃ ending in Al₂, ScAl at 2.0 Å, which ranks 0.10 J/m² behind: electron barrier 0.52 eV, hole barrier 0.40 eV, dipole −0.04 eV and work of separation 2.06 J/m², with a bare work function of 4.26 eV for ScAl₃ and Al–Fe nearest across (its joined cell's furthest atom, of Ga, moved 1.18 Å)", "in the same DFT with FeGa₃ ending in another arrangement of the same planes and ScAl₃ ending in Al₂, ScAl at 2.0 Å, which ranks 0.24 J/m² behind: electron barrier 0.25 eV, hole barrier 0.67 eV, dipole +0.14 eV and work of separation 1.97 J/m², with a bare ionisation energy of 4.79 eV for FeGa₃, a bare work function of 4.26 eV for ScAl₃ and Al–Ga nearest across (its joined cell's furthest atom, of Ga, moved 0.74 Å; less sure, for states deep in a bare slab's gap)"], "bonding": "shortest distance across 2.59 Å (Al–Fe, the film's atom first); contacts within 1.17 times their covalent radii and 0.7 Å of both atoms' shortest: Al–Fe 2.6 per nm² at 2.59–2.68 Å, Al–Ga 9.2 per nm² at 2.65–2.80 Å, Sc–Ga 18.4 per nm² at 2.67–3.08 Å, Sc–Fe 5.3 per nm² at 2.81–3.27 Å", "structure": {"cell_A": [[6.168, 6.168, 0.0], [-6.168, 6.168, 0.0], [0.0, 0.0, 48.0]], "symbols": "Ga Ga Fe Fe Ga Ga Ga Ga Ga Ga Fe Fe Ga Ga Ga Ga Ga Ga Fe Fe Ga Ga Ga Ga Ga Ga Fe Fe Ga Ga Ga Ga Ga Ga Fe Fe Ga Ga Ga Ga Ga Ga Fe Fe Ga Ga Ga Ga Ga Ga Fe Fe Ga Ga Ga Ga Ga Ga Fe Fe Ga Ga Ga Ga Ga Ga Fe Fe Ga Ga Ga Ga Ga Ga Fe Fe Ga Ga Ga Ga Ga Ga Fe Fe Ga Ga Ga Ga Ga Ga Fe Fe Ga Ga Ga Ga Ga Ga Fe Fe Ga Ga Ga Ga Ga Ga Fe Fe Ga Ga Ga Ga Al Al Sc Al Al Al Sc Al Al Al Sc Al Al Al Sc Al Al Al Sc Al Al Al Sc Al Al Al Sc Al Al Al Sc Al Al Al Sc Al Al Al Sc Al Al Al Sc Al Al Al Sc Al Al Al Sc Al Al Al Sc Al Al Al Sc Al", "substrate_atoms": 112, "positions_from_the_learned_potential_A": [[-1.87, 9.63, 7.11], [-0.97, 7.21, 7.01], [5.19, 5.21, 8.33], [0.89, 0.9, 8.47], [0.48, 3.2, 8.19], [-3.17, 6.12, 8.14], [0.97, 5.2, 9.9], [-0.98, 7.16, 9.91], [-2.11, 10.21, 10.03], [-4.01, 8.25, 10.04], [-2.12, 8.29, 11.6], [2.13, 4.04, 11.61], [0.0, 3.09, 11.58], [-3.08, 6.16, 11.58], [2.13, 2.13, 13.14], [4.04, 4.04, 13.14], [-0.96, 7.13, 13.31], [0.96, 5.21, 13.31], [5.2, 5.2, 14.84], [0.97, 0.97, 14.84], [0.0, 3.08, 14.84], [-3.08, 6.17, 14.84], [0.96, 5.21, 16.37], [-0.96, 7.13, 16.37], [4.04, 4.04, 16.54], [2.13, 2.13, 16.54], [-2.12, 8.29, 18.07], [2.12, 4.05, 18.07], [0.0, 3.08, 18.07], [-3.08, 6.17, 18.07], [2.13, 2.13, 19.6], [4.04, 4.04, 19.6], [-0.96, 7.13, 19.77], [0.96, 5.21, 19.77], [5.2, 5.2, 21.3], [0.97, 0.97, 21.3], [0.0, 3.08, 21.3], [-3.08, 6.17, 21.3], [0.96, 5.21, 22.83], [-0.96, 7.13, 22.83], [4.04, 4.04, 23.0], [2.13, 2.13, 23.0], [-2.11, 8.3, 24.52], [2.13, 4.05, 24.52], [-0.01, 3.12, 24.56], [-3.08, 6.15, 24.61], [2.08, 2.11, 26.0], [-2.07, 10.16, 26.17], [-0.85, 7.11, 26.11], [0.95, 5.15, 26.28], [-0.94, 11.38, 27.94], [0.98, 1.01, 27.74], [0.21, 3.42, 28.29], [-3.26, 5.81, 27.9], [-1.21, 7.41, 28.64], [-3.46, 8.61, 28.57], [-1.87, 3.47, 7.11], [-0.97, 1.05, 7.01], [-0.97, 5.21, 8.33], [0.89, 7.07, 8.47], [0.48, 9.37, 8.19], [3.0, 6.12, 8.14], [-5.19, 5.2, 9.9], [-0.98, 0.99, 9.91], [-2.11, 4.05, 10.03], [2.16, 8.25, 10.04], [4.05, 8.29, 11.6], [-4.04, 4.04, 11.61], [0.0, 9.26, 11.58], [3.09, 6.16, 11.58], [2.13, 8.29, 13.14], [-2.13, 4.04, 13.14], [-0.96, 0.96, 13.31], [-5.21, 5.21, 13.31], [-0.97, 5.2, 14.84], [0.97, 7.13, 14.84], [0.0, 9.25, 14.84], [3.08, 6.17, 14.84], [-5.21, 5.21, 16.37], [-0.96, 0.96, 16.37], [-2.13, 4.04, 16.54], [2.13, 8.29, 16.54], [-2.12, 2.12, 18.07], [-4.05, 4.05, 18.07], [0.0, 9.25, 18.07], [3.08, 6.17, 18.07], [2.13, 8.29, 19.6], [-2.13, 4.04, 19.6], [-0.96, 0.96, 19.77], [-5.21, 5.21, 19.77], [-0.97, 5.2, 21.3], [0.97, 7.13, 21.3], [0.0, 9.25, 21.3], [3.08, 6.17, 21.3], [-5.21, 5.21, 22.83], [-0.96, 0.96, 22.83], [-2.13, 4.04, 23.0], [2.13, 8.29, 23.0], [4.05, 8.27, 24.52], [2.1, 10.21, 24.53], [-0.0, 9.28, 24.56], [3.1, 6.14, 24.59], [2.08, 8.21, 26.04], [-2.14, 3.96, 26.11], [-0.87, 0.97, 26.15], [0.9, 11.32, 26.28], [-1.0, 5.28, 27.66], [1.05, 7.1, 27.91], [0.3, 9.45, 28.14], [2.91, 5.61, 28.02], [-1.14, 1.27, 28.68], [2.8, 8.75, 28.53], [3.9, 4.97, 40.99], [-3.51, 8.67, 40.99], [-1.66, 9.29, 38.8], [2.04, 4.35, 38.87], [3.9, 4.97, 36.74], [-3.51, 8.67, 36.74], [-1.65, 9.29, 34.66], [2.05, 4.35, 34.68], [3.9, 4.97, 32.57], [-3.48, 8.67, 32.6], [-1.65, 9.38, 30.44], [2.06, 4.31, 30.61], [2.66, 8.67, 40.99], [1.43, 6.2, 40.99], [3.28, 6.82, 38.8], [0.81, 8.05, 38.87], [2.66, 8.67, 36.74], [1.43, 6.2, 36.74], [3.27, 6.82, 34.64], [0.81, 8.05, 34.65], [2.64, 8.68, 32.54], [1.39, 6.21, 32.55], [3.22, 6.79, 30.52], [0.81, 8.03, 30.45], [0.2, 3.73, 40.99], [-1.04, 1.27, 40.99], [0.81, 1.88, 38.8], [-1.66, 3.12, 38.87], [0.19, 3.74, 36.74], [-1.04, 1.27, 36.74], [0.81, 1.88, 34.65], [-1.66, 3.12, 34.67], [0.19, 3.73, 32.58], [-1.06, 1.27, 32.57], [0.83, 1.9, 30.56], [-1.69, 3.11, 30.56], [-1.04, 7.43, 40.99], [-2.27, 4.97, 40.99], [-0.42, 5.58, 38.8], [-2.89, 6.82, 38.87], [-1.04, 7.44, 36.74], [-2.27, 4.97, 36.74], [-0.42, 5.58, 34.66], [-2.88, 6.82, 34.67], [-1.02, 7.44, 32.54], [-2.26, 4.97, 32.53], [-0.37, 5.5, 30.35], [-2.85, 6.85, 30.65], [-4.74, 6.2, 40.99], [0.2, 9.9, 40.99], [-4.12, 4.35, 38.8], [-0.42, 11.75, 38.87], [-4.74, 6.2, 36.74], [0.19, 9.9, 36.74], [-4.13, 4.36, 34.64], [-0.42, 11.75, 34.67], [-4.75, 6.2, 32.56], [0.2, 9.91, 32.53], [-4.16, 4.44, 30.41], [-0.44, 11.8, 30.46]], "relaxed_positions_A": [[-1.87, 9.63, 7.11], [-0.97, 7.21, 7.01], [5.19, 5.21, 8.33], [0.89, 0.9, 8.47], [0.48, 3.2, 8.19], [-3.17, 6.12, 8.14], [0.97, 5.2, 9.9], [-0.98, 7.16, 9.91], [-2.11, 10.21, 10.03], [-4.01, 8.25, 10.04], [-2.12, 8.29, 11.6], [2.13, 4.04, 11.61], [0.0, 3.09, 11.58], [-3.08, 6.16, 11.58], [2.13, 2.13, 13.14], [4.04, 4.04, 13.14], [-0.96, 7.13, 13.31], [0.96, 5.21, 13.31], [5.2, 5.2, 14.84], [0.97, 0.97, 14.84], [0.0, 3.08, 14.84], [-3.08, 6.17, 14.84], [0.96, 5.21, 16.37], [-0.96, 7.13, 16.37], [4.04, 4.04, 16.54], [2.13, 2.13, 16.54], [-2.12, 8.29, 18.07], [2.12, 4.05, 18.07], [0.0, 3.08, 18.07], [-3.08, 6.17, 18.07], [2.13, 2.13, 19.6], [4.04, 4.04, 19.6], [-0.96, 7.13, 19.77], [0.96, 5.21, 19.77], [5.2, 5.2, 21.3], [0.97, 0.97, 21.3], [0.0, 3.08, 21.3], [-3.08, 6.17, 21.3], [0.96, 5.21, 22.83], [-0.96, 7.13, 22.83], [4.04, 4.04, 23.0], [2.13, 2.13, 23.0], [-2.11, 8.3, 24.53], [2.13, 4.05, 24.53], [-0.01, 3.14, 24.56], [-3.07, 6.14, 24.61], [2.08, 2.08, 25.98], [-2.09, 10.15, 26.19], [-0.86, 7.1, 26.09], [1.0, 5.14, 26.3], [-0.93, 11.4, 27.95], [0.96, 0.98, 27.76], [0.17, 3.4, 28.24], [-3.24, 5.77, 27.93], [-1.22, 7.41, 28.61], [-3.48, 8.58, 28.57], [-1.87, 3.47, 7.11], [-0.97, 1.05, 7.01], [-0.97, 5.21, 8.33], [0.89, 7.07, 8.47], [0.48, 9.37, 8.19], [3.0, 6.12, 8.14], [-5.19, 5.2, 9.9], [-0.98, 0.99, 9.91], [-2.11, 4.05, 10.03], [2.16, 8.25, 10.04], [4.05, 8.29, 11.6], [-4.04, 4.04, 11.61], [0.0, 9.26, 11.58], [3.09, 6.16, 11.58], [2.13, 8.29, 13.14], [-2.13, 4.04, 13.14], [-0.96, 0.96, 13.31], [-5.21, 5.21, 13.31], [-0.97, 5.2, 14.84], [0.97, 7.13, 14.84], [0.0, 9.25, 14.84], [3.08, 6.17, 14.84], [-5.21, 5.21, 16.37], [-0.96, 0.96, 16.37], [-2.13, 4.04, 16.54], [2.13, 8.29, 16.54], [-2.12, 2.12, 18.07], [-4.05, 4.05, 18.07], [0.0, 9.25, 18.07], [3.08, 6.17, 18.07], [2.13, 8.29, 19.6], [-2.13, 4.04, 19.6], [-0.96, 0.96, 19.77], [-5.21, 5.21, 19.77], [-0.97, 5.2, 21.3], [0.97, 7.13, 21.3], [0.0, 9.25, 21.3], [3.08, 6.17, 21.3], [-5.21, 5.21, 22.83], [-0.96, 0.96, 22.83], [-2.13, 4.04, 23.0], [2.13, 8.29, 23.0], [4.05, 8.26, 24.5], [2.1, 10.2, 24.54], [-0.01, 9.28, 24.56], [3.1, 6.14, 24.58], [2.1, 8.21, 26.02], [-2.13, 3.94, 26.11], [-0.88, 0.97, 26.14], [0.94, 11.32, 26.3], [-0.97, 5.3, 27.63], [1.05, 7.12, 27.94], [0.29, 9.45, 28.12], [2.92, 5.65, 28.02], [-1.18, 1.3, 28.66], [2.8, 8.81, 28.49], [3.88, 4.99, 41.01], [-3.52, 8.69, 41.01], [-1.67, 9.31, 38.82], [2.03, 4.37, 38.89], [3.88, 4.99, 36.75], [-3.52, 8.69, 36.75], [-1.66, 9.31, 34.68], [2.02, 4.37, 34.68], [3.89, 5.0, 32.58], [-3.5, 8.7, 32.62], [-1.67, 9.39, 30.44], [2.05, 4.35, 30.61], [2.65, 8.69, 41.01], [1.41, 6.22, 41.01], [3.26, 6.84, 38.82], [0.79, 8.07, 38.89], [2.64, 8.69, 36.75], [1.41, 6.22, 36.75], [3.25, 6.84, 34.68], [0.79, 8.07, 34.65], [2.62, 8.7, 32.56], [1.38, 6.22, 32.58], [3.19, 6.83, 30.52], [0.8, 8.06, 30.44], [0.18, 3.75, 41.01], [-1.06, 1.29, 41.01], [0.79, 1.9, 38.82], [-1.67, 3.14, 38.89], [0.18, 3.76, 36.75], [-1.06, 1.29, 36.75], [0.79, 1.9, 34.68], [-1.68, 3.14, 34.67], [0.18, 3.76, 32.6], [-1.09, 1.31, 32.58], [0.81, 1.94, 30.57], [-1.71, 3.15, 30.55], [-1.05, 7.45, 41.01], [-2.29, 4.99, 41.01], [-0.44, 5.6, 38.82], [-2.91, 6.84, 38.89], [-1.06, 7.46, 36.75], [-2.29, 4.99, 36.75], [-0.44, 5.61, 34.69], [-2.9, 6.84, 34.66], [-1.03, 7.46, 32.55], [-2.28, 5.01, 32.54], [-0.37, 5.53, 30.36], [-2.88, 6.87, 30.65], [-4.76, 6.22, 41.01], [0.18, 9.92, 41.01], [-4.14, 4.37, 38.82], [-0.44, 11.77, 38.89], [-4.76, 6.22, 36.75], [0.18, 9.92, 36.75], [-4.14, 4.38, 34.65], [-0.44, 11.77, 34.67], [-4.77, 6.23, 32.57], [0.17, 9.94, 32.53], [-4.19, 4.47, 30.41], [-0.47, 11.83, 30.47]], "largest_force_eV_per_A": 0.059}, "notes_on_the_results": {"warnings": ["FeGa₃'s bare levels, and so the dipole, are those of its partly filled plane, and may be far from a real surface's. So may the line-up, where the crystals hardly bond.", "The joined cell has rearranged, moving an atom of Ga in FeGa₃ by 1.3 Å, and another search could end elsewhere."]}, "run_times": ["structure search with the learned potential PET-MAD and D3 (172 atoms): 429 s on 16 vCPUs (AMD EPYC).", "r²SCAN+rVV10 potentials and edges of a bulk crystal in our DFT code (16 atoms): 7 s on 16 vCPUs (AMD EPYC).", "HSE06 band edges of a bulk crystal in our DFT code (16 atoms): 9 s on 60 vCPUs (AMD EPYC).", "r²SCAN+rVV10 relaxation of a slab in our DFT code, 7 runs (60 to 172 atoms): 24 to 511 s each on 16 vCPUs (AMD EPYC, Intel Xeon).", "r²SCAN+rVV10 single point of a slab in our DFT code, 3 runs (172 atoms): 187 to 466 s each on 60 vCPUs (AMD EPYC, Intel Xeon).", "r²SCAN+rVV10 single point of a slab in our DFT code, 4 runs (60 to 112 atoms): 31 to 256 s each on 16 vCPUs (AMD EPYC, Intel Xeon)."]}